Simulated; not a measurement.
{"reaction": "Cu(dmap)2 + (CH3)3CNH2 → Cu((CH3)3CNH)(dmap) + Hdmap", "what": "Protolysis in the gas: the (CH3)3CNH of (CH3)3CNH2 takes the place of dmap on Cu, and that leaves with its H.", "abbreviations": {"Hdmap": "1-dimethylamino-2-propanol, C5H13NO", "dmap": "1-dimethylamino-2-propoxide, C5H12NO"}, "about": "One reaction of two uncharged molecules in the gas. The first is a precursor for atomic layer or chemical vapour deposition, a fragment of one or the product of its earlier exchanges, and the other a co-reactant, etchant, by-product or radical that it may meet. Such reactions run where doses overlap, and are only analogues of those on a surface. The reaction was listed by rule, so the same pair may react faster in another way, and its molecules may never have been made. Each is taken as a monomer, though some, such as BH3 and many of Al's, dimerise. Formulas show which atoms are joined, and no multiple bonds.", "method": {"program": "PySCF 2.15.1, in Gaussian basis sets with density fitting. Elements beyond Kr have scalar-relativistic core potentials, and lighter ones no relativity.", "search": "The learned potential OrbMol-v2 searched each molecule's shapes, conformers and spins. It sought the path from random guesses with the bonds half made, and by drawing the free molecules together, and followed each saddle down on both sides. Isomers of one complex are taken to interconvert freely.", "structures": "The lowest few forms of each molecule and the lowest path's saddles were relaxed in ωB97X-D3(BJ), in def2-TZVP with def2-SVP on C and H. So were that path's intermediates, and the reactants' complex and the deepest one where the potential binds them by over 34 kJ/mol, in one whole spin. That functional also gave the harmonic vibrations (by finite differences), the dipoles, the Mayer bond orders and the Hirshfeld charges, whose free atoms are spherical, spin-restricted Hartree–Fock ones.", "energies": "Single points on those structures in def2-TZVPD, with no counterpoise correction. ωB97M-V is the main method, and each molecule has the spin that is lowest in it. Open shells are unrestricted, and so is a singlet saddle, pair's complex or molecule with a partly filled d shell, where ωB97X-D3(BJ) finds that lower. Those states were tested for stability only in that functional, from which the others start. The d⁰ molecules of Cr, Ru and Os were tested too, unless a doubt says otherwise, but are taken as open shells only where all four functionals prefer that by 8 kJ/mol or more, since exact exchange favours it. Other singlet molecules are restricted and untested. r²SCAN has no exact exchange, and usually puts barriers too low. Spin–orbit coupling is left out, but for the levels of free O, OH and halogen atoms, which are from separate first-order PBE0 runs in our DFT code.", "thermal_terms": "Ideal gases at 1 bar, of rigid rotors with unscaled harmonic vibrations, each in one conformer. The entropy of modes under about 100 cm⁻¹ is damped by Grimme's formula. All the methods share these terms."}, "known_errors": ["Against measurements on small molecules, ωB97M-V missed three of our five marks. Its reaction enthalpies are off by 7 kJ/mol on average (8%) in 27 cases with no transition metal, which passed, and by 20 (24%) in 14 with one, which missed. Its 16 rates of abstraction are off threefold on average, which passed. Its 12 other rates are off twentyfold, and their changes between like cases by 106%, which missed. The worst are its only two of transition metals: Ti(NMe2)4 with NH3 is ten million times too slow, for no known reason, and Fe(CO)4 with H2, which changes spin, 20,000 times too fast. Its 20 activation energies are off by 7 kJ/mol (42%), which missed. In that order CCSD(T), which lacks that Ti case, is off by 6%, 16%, elevenfold, eightfold and 21%. Four more cases have no calculated rate. Nearly all the rates are of silanes and germanes, and none is of Mo, W, Ru, Rh or Ir, nor of an exchange between centres, a silylation, an addition to an oxo or a transfer of O.", "In 47 random cases with a rate, most of them small, a separate search from other random starts gave one over ten times higher in 1 (2%), by 300,000 times, and over ten times lower in 2.", "DFT refines only the potential's lowest saddle for a stage, unless that fails. "], "molecules": {"Cu(dmap)2": {"spin": "doublet", "reacting_bonds": ["Cu–O 1.88 Å, order 0.75; summed over that group's 2 donor atoms, 1.17"], "charges_e": ["Cu +0.57"], "dipole_D": 0.18, "symmetry_number": 2}, "(CH3)3CNH2": {"spin": "singlet", "reacting_bonds": ["H–N 1.02 Å, order 0.99"], "dipole_D": 1.29, "symmetry_number": 1}, "Cu((CH3)3CNH)(dmap)": {"spin": "doublet", "reacting_bonds": ["Cu–N 1.80 Å, order 1.08"], "charges_e": ["Cu +0.51"], "dipole_D": 4.99, "symmetry_number": 1}, "Hdmap": {"spin": "singlet", "reacting_bonds": ["H–O 0.97 Å, order 0.96"], "dipole_D": 2.67, "symmetry_number": 1}}, "reaction_enthalpy_at_298_K_kJ_mol": {"ωB97M-V": 101.5, "PW6B95-D3(BJ)": 95.0, "PBE0-D3(BJ)": 91.0, "r²SCAN-D4": 90.4, "range": "11.1 kJ/mol, 12% of their mean size", "signs": "agree"}, "of_which_zero_point_kJ_mol": -4.2, "reaction_entropy_at_298_K_J_mol_K": 38.8, "ωB97M-V_reaction_free_energy_at_1_bar_kJ_mol": {"100 °C": 87.6, "200 °C": 84.6, "300 °C": 81.7, "400 °C": 78.9}, "paths": [{"whole_spin": "doublet", "tries": 184, "path": "The lowest found, which DFT didn't confirm whole, so it has no rate. A lower one may exist.", "stages": [{"no_saddle_in_DFT": "The potential has one between the reactants' complex and the products' complex. Its run crashed, or ran out of time or memory."}], "lowest_complexes_found": [{"what": "the reactants' complex", "enthalpy_over_the_free_reactants_at_298_K_kJ_mol": {"ωB97M-V": -41.8, "PW6B95-D3(BJ)": -37.9, "PBE0-D3(BJ)": -37.2, "r²SCAN-D4": -34.8, "range": "7.0 kJ/mol, 18% of their mean size", "signs": "agree"}, "entropy_at_298_K_J_mol_K": -182.1, "parting": ["Cu–O 1.92 Å, order 0.73; summed over that group's 2 donor atoms, 1.04", "H–N 1.02 Å, order 0.96"], "forming": ["Cu–N 2.26 Å, order 0.25", "H–O 2.64 Å, order 0.00"], "charge_on_the_first_reactants_atoms_e": -0.09, "spin_on_them": 0.98}]}], "run_times": ["search over shapes, conformers and spins, with the learned potential OrbMol-v2, 2 runs (35 to 39 atoms): 135 to 197 s each on 16 vCPUs (AMD EPYC).", "ωB97X-D3(BJ) relaxations and vibrations, and single points in four functionals, in PySCF (39 atoms): 6,426 s on 32 vCPUs (AMD EPYC).", "search over shapes, conformers and spins, with the learned potential OrbMol-v2, 2 runs (16 to 20 atoms): 31 to 74 s each on 4 vCPUs (AMD EPYC).", "ωB97X-D3(BJ) relaxations and vibrations, and single points in four functionals, in PySCF (16 atoms): 340 s on 4 vCPUs (AMD EPYC).", "ωB97X-D3(BJ) relaxations and vibrations, and single points in four functionals, in PySCF (35 atoms): 7,399 s on 16 vCPUs (AMD EPYC).", "ωB97X-D3(BJ) relaxations and vibrations, and single points in four functionals, in PySCF (20 atoms): 757 s on 8 vCPUs (AMD EPYC).", "search for a reaction's path, with the learned potential OrbMol-v2 (55 atoms): 7,395 s on 16 vCPUs (AMD EPYC).", "a saddle search in PySCF, with no result as it passed its time limit: 60,004 s on 32 vCPUs (AMD EPYC).", "a saddle search in PySCF, with no result as it passed its time limit: 60,004 s on 60 vCPUs (AMD EPYC).", "ωB97X-D3(BJ) relaxation of a complex, its vibrations, and single points in four functionals, in PySCF (55 atoms): 39,568 s on 32 vCPUs (AMD EPYC).", "search for a reaction's path, with the learned potential OrbMol-v2 (55 atoms): 3,704 s on 32 vCPUs (AMD EPYC)."]}